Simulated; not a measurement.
{"property": "ideal tensile strength", "host": "NbAl3", "host_structure": "D0₂₂", "load": "tension along [1 0 0]", "series": ["Ideal strengths of D0₂₂ NbAl3", "The ideal strength of D0₂₂ crystals in tension along [1 0 0]"], "definition": "The crystal is stretched along [1 0 0], which is z, with its atoms and the other five stresses relaxed. The x axis is along [0 1 0]. The ideal strength is the first peak of the true stress against the engineering strain, along a path that keeps the cell's periodicity and the symmetry that the load leaves. It is an upper bound for a crystal with no defects, and real ones usually fail far below it.", "method": "r²SCAN, PBEsol and RPBE each relaxed the crystal and followed its own path, in VASP 6.6.1 (a patched build), in a cell of 4 atoms with 3,087 k-points and Methfessel–Paxton smearing of 0.2 eV. All values are from plane waves to 600 eV and the PAW datasets Nb_sv_GW and Al. Stresses were corrected for the basis's Pulay stress. An optimiser of ours relaxed whatever the load's symmetry leaves free, until what was left should change the stress by about 1% or 0.02 GPa, though a point, even the peak, can be some 6% high where the crystal is about to give way. The highest point was then nudged, within that symmetry, and relaxed again more tightly. A fall of under 2% or 0.12 GPa isn't counted as a peak. The peak is the highest calculated point, so its strain can be off by half a step, and its stress can be about 2% low. The runs had no spin, and at the highest stress a start from parallel moments found no lower state. r²SCAN's path was tested near its highest stress, and further back if it was unstable there. The test took the phonons by finite displacements (Phonopy), at the 8 wavevectors of a supercell of 32 atoms with 128 k-points, and long waves in every direction from the elastic constants under that stress. It misses instabilities at other wavevectors, and any that has healed by that strain. Wavevectors are in the conventional cell's reciprocal vectors. There is no spin–orbit coupling, zero-point motion or temperature.", "known_errors": "On the cases calculated so far, the main method missed its check against published measurements, most of them taken from abstracts or at second hand: the limit in tension should be at least the strength of the best whiskers, nanowires and sheets, and was 2.4 times that at the median of 31 axes. But it was over 10% below in 5, mostly fcc metals along [1 1 0], whose measurements are themselves doubtful. Over all, the order was right in 84% of the pairs whose measurements differ by over 30%. In a sample of cases, a finer k-mesh with less smearing moved most peaks by under 1%, but several metals' by up to 7%. Where a curve pauses, the mesh can also decide whether that pause counts as the first peak, and so change the value severalfold. Single points in a second code, our DFT code, on the same structures gave most peak stresses within 2%, and all over 1 GPa within 6%. A metal's first slope is less certain than its peak. ", "peak_stress_GPa": {"r2SCAN": 24.8, "PBEsol": 21.8, "RPBE": 20.6}, "agreement": "The methods span 4.2 GPa, or 19% of their mean size.", "strain_at_the_peak_percent": {"r2SCAN": 15.7, "PBEsol": 14.5, "RPBE": 14.6}, "how_the_path_ends": {"r2SCAN, PBEsol and RPBE": "The stress passes through a smooth peak."}, "earlier_instability": "In r²SCAN the path becomes unstable at about 14.5% strain and 24.4 GPa, which is 98% of its highest stress, by a soft phonon at q = (0.5, 0.5, 0). Beyond that the crystal would leave this path. It may fail there, or turn into a less symmetric form that carries more, which wasn't followed.", "peak_stress_over_modulus_under_this_load_r2SCAN": 0.11, "unstrained_crystal": {"space_group": "I4/mmm (139)", "conventional_cell_to_which_the_indices_refer": {"r2SCAN": {"a_ang": 3.832, "c_ang": 8.572}, "PBEsol": {"a_ang": 3.825, "c_ang": 8.571}, "RPBE": {"a_ang": 3.874, "c_ang": 8.68}}, "modulus_under_this_load_from_the_elastic_constants_r2SCAN_GPa": 225, "the_same_from_a_parabola_through_the_path's_first_three_points_r2SCAN_GPa": 225, "structure_r2SCAN": {"cell_ang": [[1.916, 4.286, -1.916], [-1.916, 4.286, 1.916], [1.916, -4.286, 1.916]], "atoms_ang": ["Nb 0.000 0.000 0.000", "Al 0.000 4.286 0.000", "Al 1.916 2.143 0.000", "Al 0.000 2.143 1.916"]}}, "path_r2SCAN": {"columns": ["strain_percent", "stress_GPa", "energy_meV_per_atom", "volume_change_percent", "strain_along_x_percent", "strain_along_y_percent", "the_Nb–Al_bond_that_stretches_most_ang"], "rows": ["0.0 | 0.01 | 0.0 | 0.0 | 0.0 | 0.0 | 2.875", "1.0 | 2.24 | 1.1 | 0.5 | -0.4 | -0.1 | 2.887", "2.5 | 5.53 | 6.8 | 1.4 | -0.9 | -0.2 | 2.906", "5.0 | 10.7 | 26.5 | 2.9 | -1.6 | -0.4 | 2.94", "7.5 | 15.4 | 57.8 | 4.4 | -2.4 | -0.5 | 2.976", "10.0 | 19.5 | 99.4 | 6.0 | -3.2 | -0.5 | 3.013", "12.5 | 22.8 | 149.3 | 7.6 | -4.0 | -0.4 | 3.053", "15.0 | 24.8 | 204.9 | 8.8 | -5.4 | 0.0 | 3.095", "15.7 | 24.8 | 220.5 | 9.0 | -6.0 | 0.2 | 3.108", "16.2 | 24.6 | 233.6 | 9.1 | -6.6 | 0.4 | 3.119", "16.9 | 23.9 | 247.6 | 9.1 | -7.3 | 0.7 | 3.131", "17.5 | 21.3 | 260.2 | 8.3 | -9.1 | 1.5 | 3.146"]}, "tests_of_stability_r2SCAN": {"columns": ["strain_percent", "lowest_phonon", "stiffness_of_the_softest_long_wave_GPa"], "rows": ["10.0 | 3.04 THz at q = (0, 0, 1) | 56.7", "12.5 | 2.41 THz at q = (0, 0, 1) | 38.8", "15.0 | 1.29i THz at q = (0.5, 0.5, 0) | 17.3"]}, "path_PBEsol_strain_percent_and_stress_GPa": "0.0 0.0; 1.0 2.13; 2.5 5.25; 5.0 10.2; 7.5 14.6; 10.0 18.4; 12.5 21.2; 13.8 21.7; 14.5 21.8; 15.0 21.7; 15.6 21.3; 16.2 20.3; 17.5 2.5", "path_RPBE_strain_percent_and_stress_GPa": "0.0 0.0; 1.0 1.99; 2.5 4.9; 5.0 9.48; 7.5 13.6; 10.0 17.1; 12.5 19.7; 13.8 20.4; 14.6 20.6; 15.0 20.4; 15.6 20.1; 16.2 19.2; 17.5 2.04", "at_the_highest_stress_r2SCAN": {"space_group": "Immm (71)", "stresses_xx_yy_zz_yz_xz_xy_GPa_tension_positive": [0.0, -0.02, 24.8, 0.0, 0.0, 0.0], "bonds_in_the_cell_with_their_lengths_unstrained_and_here_ang": ["4 Nb–Al: 2.87 to 3.11", "4 Al–Al: 2.87 to 3.06", "4 Nb–Al: 2.71 to 2.86", "4 Al–Al: 2.71 to 2.86", "4 Al–Al: 2.87 to 2.83", "4 Nb–Al: 2.87 to 2.78"], "structure": {"cell_ang": [[1.801, 4.295, -2.216], [-1.801, 4.295, 2.216], [1.801, -4.295, 2.216]], "atoms_ang": ["Nb 0.000 0.000 0.000", "Al 0.000 4.295 0.000", "Al 1.801 2.116 0.000", "Al 0.000 2.179 2.216"]}}, "run_times": ["r²SCAN relaxation of the crystal, in VASP (4 atoms): 722 s on 16 vCPUs (Intel Xeon).", "r²SCAN relaxations along the path, in VASP, 3 runs (4 atoms): 777 to 1,465 s each on 16 vCPUs (AMD EPYC).", "r²SCAN single point at the peak, and a trial of moments, in VASP (4 atoms): 531 s on 16 vCPUs (AMD EPYC).", "r²SCAN phonons and stiffness of the unstrained crystal, in VASP (32 atoms): 5,126 s on 32 vCPUs (AMD EPYC).", "r²SCAN phonons and stiffness of the strained crystal, in VASP, 3 runs (32 atoms): 6,006 to 7,215 s each on 32 vCPUs (AMD EPYC).", "PBEsol relaxation of the crystal, in VASP (4 atoms): 96 s on 16 vCPUs (AMD EPYC).", "PBEsol relaxations along the path, in VASP (4 atoms): 1,003 s on 16 vCPUs (AMD EPYC).", "RPBE relaxation of the crystal, in VASP (4 atoms): 73 s on 16 vCPUs (AMD EPYC).", "RPBE relaxations along the path, in VASP, 2 runs (4 atoms): 135 to 1,274 s each on 16 vCPUs (AMD EPYC)."]}